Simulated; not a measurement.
{"material": "P6₃/mmc Hf₂S(0001) on P2₁/c As₂Se₃(010)", "family": "metals on semiconductors and insulators", "design": {"substrate": "As2Se3", "film": "Hf2S", "fit": 1}, "method": "One abrupt interface between two stoichiometric slabs in vacuum, at 0 K, with the film strained to the substrate. Indices are on the axes of each space group's standard setting. Each crystal was relaxed beforehand in r²SCAN+rVV10 in VASP. The learned potential PET-MAD ranked its faces and endings, and with D3 chose the arrangement, and but for magnetic metals and some other magnets set the film's thinning and inner displacements and each slab's far face, which DFT holds as they are. r²SCAN+rVV10 in our DFT code (PAW, 480 eV, dipole correction) relaxed up to 6 Å on each side of the interface, and the same atoms of each slab alone, for up to three pairs of endings. The values are those of the pair with the highest work of separation less the cost of its two cuts, which is the potential's less what the bare slabs gain in DFT. Band edges are those of the unstrained bulk crystals in HSE06, plus any spin–orbit shift from r²SCAN in VASP, lined up by the atoms' potentials in each slab's middle, and followed to the interface along any field there.", "check_against_measurements": {"summary": "The barriers were compared with published measurements on 249 pairs, whatever face was measured and with a pair's two barriers related by its measured gap, and were 0.45 eV off for electrons and 0.53 for holes (root mean square), with the largest misses on wide gaps. Their differences between two substrates under one metal beat predicting none, though for electrons only narrowly without the gaps of over 5 eV, but those between two metals on one substrate didn't: they were 0.44 eV off against 0.38, though 70% of those measured at 0.2 eV or more had the right sign. The works were compared with those of 62 pairs, mostly from liquid drops on ceramics or glass and then raised by 28% (the median by which the solid metals' calculated surface energies exceed their liquids' measured surface tensions), and were 0.76 J/m² too high on average, most of all on nitrides, SiC and diamond, and their differences were worse than predicting none (1.04 against 0.54 J/m²). The dipole is unchecked. Where two metals' barriers were calculated to differ by 0.65 eV or more, the measured difference was typically a third of that, so a ranking of metals is the calculation's, and may not hold in real contacts. The 25 electron barriers that were calculated at 0.6 eV or less, with 1.5 eV or more for holes, were 0.5 eV too low on average. About a fifth of the library was added after this comparison: most of its magnets, ordered alloys and semimetals, every crystal of over 24 atoms, and those with Pr, Nd or a noble gas. Eleven electron barriers with those metals, seven of them Cr's, were then 0.77 eV off, or 0.43 without Cr on BN, which was 2.2 eV too low. Three more were stopped unfinished.", "properties": {"electron barrier": {"bar": "missed, with an error in a change of substrate of 0.63 eV, against a bar of 0.40 and 1.31 for predicting no change", "least_change_taken_as_resolved": "0.65 eV"}, "hole barrier": {"bar": "missed, with an error in a change of substrate of 0.80 eV, against a bar of 0.40 and 1.71 for predicting no change", "least_change_taken_as_resolved": "0.8 eV"}}, "failed": {"a barrier's change between two metals on one substrate": "an error of 0.44 eV, against a bar of 0.40 and 0.38 for predicting no change", "work of separation": "an error in a change of 1.04 J/m², against a bar of 0.45 and 0.54 for predicting no change"}}, "known_limit": "Against measurements of liquid metals on crystals with a gap, this method's works of separation did worse than predicting no change. They are those of ideal, clean faces, and can be many times the measured ones, above all on diamond, SiC and nitrides.", "warnings": ["Nothing tests how far the two crystals would react in time, or whether this interface could be grown. Other faces, endings or oxygen contents can give very different values."], "caution": "Some of these results are doubtful; see the notes after them.", "substrate": {"formula": "As2Se3", "space_group": "P2_1/c", "lattice_lengths_A": [4.306, 9.982, 12.828], "face": "(010)", "cells_in_the_ending": 1, "outer_planes_before_relaxing": "Se₂, As₂Se at 1.0 Å, As₂Se at 2.2 Å, Se₂ at 3.0 Å", "on_the_relaxed_bare_face": "each element's outermost atom lies at a depth of 0.0 Å for Se and 0.8 Å for As", "hse06_gap_eV": 1.96, "r2scan_rvv10_gap_without_spin_orbit_coupling_eV": 1.47, "spin_orbit_coupling_included": true, "bare_ionisation_energy_eV": 5.66, "bare_electron_affinity_eV": 3.69}, "film": {"formula": "Hf2S", "space_group": "P6_3/mmc", "lattice_lengths_A": [3.366, 3.366, 11.71], "face": "(0001)", "cells_in_the_ending": 1, "outer_planes_before_relaxing": "Hf, Hf at 2.3 Å", "on_the_relaxed_bare_face": "each element's outermost atom lies at a depth of 0.0 Å for Hf and 4.1 Å for S", "note": "The lattice lengths are the unstrained crystal's, and the bare levels the strained film's.", "bare_work_function_eV": 4.54}, "fit": "11 cells of Hf₂S(0001) on 2 of As₂Se₃(010), with [14-50] along [100], in 104.4 Å² and 166 atoms; the film is strained by +1.1% and −4.3% in the plane and +1.0% along its normal", "values": {"electron_barrier_eV": 1.48, "hole_barrier_eV": 0.48, "work_of_separation_J_per_m2": 3.32, "shortest_distance_across_A": 2.57, "interface_dipole_eV": -0.64}, "standard_errors": {}, "definitions": {"electron_barrier_eV": "The substrate's conduction edge less the Fermi level.", "hole_barrier_eV": "The Fermi level less the substrate's valence edge.", "work_of_separation_J_per_m2": "The energy to part the interface into two relaxed slabs, with the film still strained.", "shortest_distance_across_A": "The shortest distance between an atom of the substrate and one of the film.", "interface_dipole_eV": "How far joining raises the film's levels against the substrate's, from where a common vacuum level puts them."}, "search": ["the learned potential PET-MAD, with D3's dispersion, relaxed 32 placings of 2 pairs of endings, and has a work of separation of 3.31 J/m² for this one", "As₂Se₃ ends, before relaxing and in one cell of its face, in Se₂, As₂Se at 1.0 Å, As₂Se at 2.2 Å, Se₂ at 3.0 Å", "Hf₂S ends, before relaxing and in one cell of its face, in Hf, Hf at 2.3 Å"], "other_endings": [], "bonding": "shortest distance across 2.57 Å (Hf–Se, the film's atom first); contacts within 1.17 times their covalent radii and 0.7 Å of both atoms' shortest: Hf–Se 17.2 per nm² at 2.57–2.75 Å, Hf–As 9.6 per nm² at 2.67–3.23 Å", "structure": {"cell_A": [[8.613, 0.0, 0.0], [-0.109, 12.122, 0.0], [0.0, 0.0, 50.4]], "symbols": "Se Se As As Se Se As As Se Se Se Se As As Se Se As As Se Se Se Se As As Se Se As As Se Se Se Se As As Se Se As As Se Se Se Se As As Se Se As As Se Se Se Se As As Se Se As As Se Se Se Se As As Se Se As As Se Se Se Se As As Se Se As As Se Se Se Se As As Se Se As As Se Se Se Se As As Se Se As As Se Se S Hf Hf S Hf Hf S Hf Hf S Hf Hf S Hf Hf S Hf Hf S Hf Hf S Hf Hf S Hf Hf S Hf Hf S Hf Hf S Hf Hf S Hf Hf S Hf Hf S Hf Hf S Hf Hf S Hf Hf S Hf Hf S Hf Hf S Hf Hf S Hf Hf S Hf Hf", "substrate_atoms": 100, "positions_from_the_learned_potential_A": [[2.31, 10.37, 7.4], [2.38, 4.96, 7.56], [3.85, 12.05, 8.25], [3.94, 3.3, 8.39], [0.33, 7.64, 8.45], [2.53, 1.57, 9.39], [1.75, 9.35, 9.48], [1.75, 6.02, 9.6], [0.17, 11.0, 10.31], [0.22, 4.33, 10.49], [4.12, 7.92, 12.39], [4.18, 1.18, 12.67], [2.62, 6.2, 13.23], [2.61, 2.86, 13.45], [1.81, 10.65, 13.5], [4.01, 4.59, 14.46], [0.4, 8.92, 14.5], [0.52, 0.13, 14.72], [1.97, 7.25, 15.29], [2.02, 1.86, 15.57], [2.17, 10.26, 17.38], [2.23, 4.88, 17.66], [3.68, 11.99, 18.22], [3.8, 3.2, 18.44], [0.18, 7.53, 18.49], [2.39, 1.47, 19.45], [1.59, 9.26, 19.5], [1.58, 5.93, 19.71], [0.02, 10.94, 20.28], [0.07, 4.2, 20.56], [4.12, 7.92, 22.37], [4.18, 1.18, 22.65], [2.62, 6.2, 23.21], [2.61, 2.86, 23.43], [1.81, 10.65, 23.48], [4.01, 4.59, 24.44], [0.4, 8.92, 24.49], [0.52, 0.13, 24.7], [1.97, 7.25, 25.27], [2.02, 1.86, 25.55], [5.09, 10.23, 27.72], [4.77, 4.91, 27.9], [6.66, 11.67, 28.3], [5.85, 3.22, 28.84], [2.42, 7.38, 28.98], [5.54, 0.65, 31.3], [5.75, 7.94, 30.85], [3.82, 6.52, 30.86], [2.95, 10.22, 31.21], [3.28, 2.99, 31.3], [6.62, 10.37, 7.4], [6.69, 4.96, 7.56], [8.16, 12.05, 8.25], [8.25, 3.3, 8.39], [4.64, 7.64, 8.45], [6.84, 1.57, 9.39], [6.05, 9.35, 9.48], [6.05, 6.02, 9.6], [4.48, 11.0, 10.31], [4.52, 4.33, 10.49], [8.43, 7.92, 12.39], [8.48, 1.18, 12.67], [6.92, 6.2, 13.23], [6.91, 2.86, 13.45], [6.11, 10.65, 13.5], [8.32, 4.59, 14.46], [4.71, 8.92, 14.5], [4.82, 0.13, 14.72], [6.28, 7.25, 15.29], [6.33, 1.86, 15.57], [6.48, 10.26, 17.38], [6.53, 4.88, 17.66], [7.99, 11.99, 18.22], [8.1, 3.2, 18.44], [4.49, 7.53, 18.49], [6.7, 1.47, 19.45], [5.9, 9.26, 19.5], [5.89, 5.93, 19.71], [4.33, 10.94, 20.28], [4.38, 4.2, 20.56], [8.43, 7.92, 22.37], [8.48, 1.18, 22.65], [6.92, 6.2, 23.21], [6.91, 2.86, 23.43], [6.11, 10.65, 23.48], [8.32, 4.59, 24.44], [4.71, 8.92, 24.49], [4.82, 0.13, 24.7], [6.28, 7.25, 25.27], [6.33, 1.86, 25.55], [0.11, 10.62, 27.64], [8.07, 3.63, 27.91], [1.84, 0.11, 28.17], [1.15, 2.28, 28.9], [7.24, 7.26, 28.99], [0.24, 1.8, 31.28], [0.52, 7.5, 30.39], [0.88, 5.21, 31.16], [7.91, 10.48, 31.25], [6.38, 4.21, 31.31], [0.18, 1.89, 43.0], [8.3, 3.74, 41.43], [7.06, 2.29, 39.02], [0.33, 1.93, 37.2], [7.09, 2.27, 35.42], [8.3, 3.76, 33.03], [0.93, 5.2, 43.0], [0.44, 7.05, 41.43], [7.82, 5.59, 39.02], [1.07, 5.24, 37.21], [7.8, 5.59, 35.46], [0.41, 7.04, 33.12], [1.69, 8.51, 43.0], [1.19, 10.35, 41.43], [-0.04, 8.9, 39.02], [1.82, 8.53, 37.22], [-0.07, 8.89, 35.46], [1.16, 10.26, 33.04], [5.67, 0.79, 43.0], [5.18, 2.64, 41.43], [3.94, 1.18, 39.02], [5.82, 0.83, 37.22], [3.96, 1.19, 35.47], [5.18, 2.63, 33.05], [6.43, 4.1, 43.0], [5.93, 5.95, 41.43], [4.7, 4.49, 39.02], [6.56, 4.12, 37.21], [4.7, 4.49, 35.42], [5.9, 6.05, 33.07], [7.18, 7.4, 43.0], [6.69, 9.25, 41.43], [5.45, 7.8, 39.02], [7.31, 7.43, 37.23], [5.42, 7.8, 35.48], [6.6, 9.19, 33.1], [7.93, 10.71, 43.0], [7.55, 0.44, 41.43], [6.2, 11.1, 39.02], [8.08, 10.75, 37.22], [6.21, 11.1, 35.46], [7.52, 0.34, 33.0], [2.44, 11.81, 43.0], [2.06, 1.54, 41.43], [0.82, 0.08, 39.02], [2.58, 11.85, 37.23], [0.83, 0.07, 35.42], [2.09, 1.53, 33.09], [3.3, 3.0, 43.0], [2.81, 4.84, 41.43], [1.57, 3.39, 39.02], [3.44, 3.04, 37.22], [1.6, 3.41, 35.42], [2.84, 4.96, 32.96], [4.06, 6.3, 43.0], [3.56, 8.15, 41.43], [2.33, 6.69, 39.02], [4.19, 6.33, 37.22], [2.33, 6.7, 35.44], [3.49, 8.23, 33.07], [4.81, 9.61, 43.0], [4.32, 11.46, 41.43], [3.08, 10.0, 39.02], [4.95, 9.65, 37.23], [3.06, 10.0, 35.5], [4.26, 11.41, 33.12]], "relaxed_positions_A": [[2.31, 10.37, 7.4], [2.38, 4.96, 7.56], [3.85, 12.05, 8.25], [3.94, 3.3, 8.39], [0.33, 7.64, 8.45], [2.53, 1.57, 9.39], [1.75, 9.35, 9.48], [1.75, 6.02, 9.6], [0.17, 11.0, 10.31], [0.22, 4.33, 10.49], [4.12, 7.92, 12.39], [4.18, 1.18, 12.67], [2.62, 6.2, 13.23], [2.61, 2.86, 13.45], [1.81, 10.65, 13.5], [4.01, 4.59, 14.46], [0.4, 8.92, 14.5], [0.52, 0.13, 14.72], [1.97, 7.25, 15.29], [2.02, 1.86, 15.57], [2.17, 10.26, 17.38], [2.23, 4.88, 17.66], [3.68, 11.99, 18.22], [3.8, 3.2, 18.44], [0.18, 7.53, 18.49], [2.39, 1.47, 19.45], [1.59, 9.26, 19.5], [1.58, 5.93, 19.71], [0.02, 10.94, 20.28], [0.07, 4.2, 20.56], [4.12, 7.92, 22.37], [4.18, 1.18, 22.65], [2.62, 6.2, 23.21], [2.61, 2.86, 23.43], [1.81, 10.65, 23.48], [4.01, 4.59, 24.44], [0.4, 8.92, 24.49], [0.52, 0.13, 24.7], [1.97, 7.25, 25.27], [2.02, 1.86, 25.55], [5.09, 10.29, 27.62], [4.68, 4.87, 27.93], [6.62, 11.77, 28.19], [5.87, 3.19, 28.71], [2.55, 7.43, 28.99], [5.54, 0.63, 31.28], [5.88, 7.89, 30.94], [3.79, 6.58, 30.95], [2.98, 10.24, 31.22], [3.29, 3.01, 31.3], [6.62, 10.37, 7.4], [6.69, 4.96, 7.56], [8.16, 12.05, 8.25], [8.25, 3.3, 8.39], [4.64, 7.64, 8.45], [6.84, 1.57, 9.39], [6.05, 9.35, 9.48], [6.05, 6.02, 9.6], [4.48, 11.0, 10.31], [4.52, 4.33, 10.49], [8.43, 7.92, 12.39], [8.48, 1.18, 12.67], [6.92, 6.2, 13.23], [6.91, 2.86, 13.45], [6.11, 10.65, 13.5], [8.32, 4.59, 14.46], [4.71, 8.92, 14.5], [4.82, 0.13, 14.72], [6.28, 7.25, 15.29], [6.33, 1.86, 15.57], [6.48, 10.26, 17.38], [6.53, 4.88, 17.66], [7.99, 11.99, 18.22], [8.1, 3.2, 18.44], [4.49, 7.53, 18.49], [6.7, 1.47, 19.45], [5.9, 9.26, 19.5], [5.89, 5.93, 19.71], [4.33, 10.94, 20.28], [4.38, 4.2, 20.56], [8.43, 7.92, 22.37], [8.48, 1.18, 22.65], [6.92, 6.2, 23.21], [6.91, 2.86, 23.43], [6.11, 10.65, 23.48], [8.32, 4.59, 24.44], [4.71, 8.92, 24.49], [4.82, 0.13, 24.7], [6.28, 7.25, 25.27], [6.33, 1.86, 25.55], [0.1, 10.74, 27.54], [8.11, 3.7, 27.92], [1.85, 0.13, 28.27], [1.21, 2.38, 28.86], [7.31, 7.35, 28.96], [0.23, 1.81, 31.24], [0.6, 7.46, 30.37], [0.92, 5.19, 31.13], [8.01, 10.5, 31.25], [6.41, 4.17, 31.28], [0.18, 1.91, 43.01], [8.29, 3.76, 41.44], [7.06, 2.3, 39.02], [0.32, 1.95, 37.23], [7.07, 2.27, 35.43], [8.31, 3.74, 33.05], [0.93, 5.21, 43.01], [0.44, 7.06, 41.44], [7.81, 5.61, 39.02], [1.06, 5.25, 37.24], [7.79, 5.59, 35.47], [0.42, 7.02, 33.14], [1.68, 8.52, 43.01], [1.19, 10.37, 41.44], [-0.05, 8.91, 39.02], [1.8, 8.55, 37.27], [-0.07, 8.9, 35.48], [1.19, 10.31, 33.12], [5.67, 0.8, 43.01], [5.17, 2.65, 41.44], [3.94, 1.2, 39.02], [5.81, 0.84, 37.25], [3.95, 1.2, 35.5], [5.18, 2.62, 33.05], [6.42, 4.11, 43.01], [5.93, 5.96, 41.44], [4.69, 4.5, 39.02], [6.55, 4.13, 37.24], [4.7, 4.51, 35.44], [5.95, 5.99, 33.05], [7.17, 7.42, 43.01], [6.68, 9.27, 41.44], [5.44, 7.81, 39.02], [7.3, 7.45, 37.25], [5.42, 7.81, 35.47], [6.68, 9.25, 33.1], [7.93, 10.72, 43.01], [7.54, 0.45, 41.44], [6.2, 11.12, 39.02], [8.07, 10.76, 37.25], [6.21, 11.11, 35.48], [7.52, 0.35, 33.0], [2.43, 11.82, 43.01], [2.05, 1.55, 41.44], [0.81, 0.1, 39.02], [2.56, 11.88, 37.26], [0.82, 0.09, 35.46], [2.07, 1.57, 33.1], [3.3, 3.01, 43.01], [2.8, 4.86, 41.44], [1.57, 3.4, 39.02], [3.44, 3.06, 37.25], [1.59, 3.44, 35.45], [2.84, 4.94, 33.03], [4.05, 6.31, 43.01], [3.56, 8.16, 41.44], [2.32, 6.71, 39.02], [4.18, 6.35, 37.24], [2.32, 6.73, 35.47], [3.51, 8.3, 33.1], [4.8, 9.62, 43.01], [4.31, 11.47, 41.44], [3.07, 10.01, 39.02], [4.95, 9.66, 37.26], [3.06, 10.01, 35.54], [4.27, 11.45, 33.16]], "largest_force_eV_per_A": 0.033}, "notes_on_the_results": {"warnings": ["The joined cell has rearranged, moving an atom of As in As₂Se₃ by 4.7 Å, and another search could end elsewhere.", "The crystals have begun to react or mix, and the values include that. These atoms have lost at least half of their shortest bonds to their own crystal, and are bonded to the other: 6 Se of As₂Se₃ (from As to Hf) and 3 As of As₂Se₃ (from Se to Hf)."]}, "run_times": ["structure search with the learned potential PET-MAD and D3 (166 atoms): 432 s on 16 vCPUs (AMD EPYC).", "r²SCAN+rVV10 potentials and edges of a bulk crystal in our DFT code (20 atoms): 7 s on 16 vCPUs (AMD EPYC).", "HSE06 band edges of a bulk crystal in our DFT code (20 atoms): 35 s on 16 vCPUs (AMD EPYC).", "r²SCAN+rVV10 relaxation of a slab in our DFT code, 3 runs (66 to 166 atoms): 25 to 1,340 s each on 16 vCPUs (AMD EPYC).", "r²SCAN+rVV10 single point of a slab in our DFT code (166 atoms): 588 s on 60 vCPUs (Intel Xeon).", "r²SCAN+rVV10 single point of a slab in our DFT code, 2 runs (66 to 100 atoms): 56 to 326 s each on 16 vCPUs (Intel Xeon)."]}